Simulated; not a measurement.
{"formula": "Ca3Sn4", "space_group": "Immm", "property": "plasma frequency and Fermi velocity", "method": {"name": "r²SCAN", "program": "The DFT code and BoltzTraP2 26.3.1", "known_error": "In our tests on 28 metals, its plasma frequencies missed the measured ones by 13% in the median and were mostly too high, most of all in the magnets Fe and FeSn, at 1.7 and 2.6 times the measured."}, "notes": ["BoltzTraP2 interpolated the bands from 192 irreducible k-points. The sums over the Fermi surface are at 300 K, without spin–orbit coupling. The plasma frequency is Drude's, unscreened. All electrons are taken to have one mean free path λ, which isn't calculated. Correlations that make electrons heavier are left out."], "caution": "The crystal's structure or ground state is in some doubt; see the notes after the results.", "structure": {"cell": {"a": 4.375, "b": 4.767, "c": 20.573}, "sites": [["Ca", "2a", 0, 0, 0], ["Ca", "4j", 0.5, 0, 0.1819], ["Sn", "4i", 0, 0, 0.4296], ["Sn", "4j", 0.5, 0, 0.3384]], "relaxed_in": "r²SCAN", "starting_structure": "a guess, made by putting other elements into a known structure and scaling its cell"}, "values": {"plasma_frequency_eV": 3.46, "rms_fermi_velocity_1e5_m_per_s": 6.06, "resistivity_times_mean_free_path_1e-16_ohm_m2": 25.6, "lowest_plasma_frequency_eV": 3.03, "highest_plasma_frequency_eV": 3.97, "resistivity_times_mean_free_path_along_best_axis_1e-16_ohm_m2": 19.4, "resistivity_times_mean_free_path_along_worst_axis_1e-16_ohm_m2": 33.1}, "ground_state": {"method": "r²SCAN", "program": "dft", "energy_above_hull_meV_per_atom": 98, "magnetic_order": "none"}, "notes_on_the_results": {"notes": ["The plasma frequency is 3.97 eV along a, 3.32 along b and 3.03 along c, with a root mean square of 3.46. On their own k-mesh, these sums have 0.38 states per eV and atom at the Fermi level.", "The resistivity times λ is 19.4 × 10⁻¹⁶ Ω m² along a, 28.3 along b and 33.1 along c, with a harmonic mean of 25.6.", "The remaining notes are on the crystal's structure and ground state.", "The crystal's relaxation moved far from the starting structure.", "Another structure of this formula, one built by analogy with a form of Ca₃Ge₄, in space group P6_3/m, lies 51 meV per atom below the crystal."]}, "run_times": {"this_property": ["r²SCAN single point with band energies (7 atoms, 200 k-points, bands at 73 k-points): 25 s on 4 vCPUs (AMD EPYC).", "r²SCAN single point with band energies, 2 runs (7 atoms, 200 k-points): 8 s (bands at 192 k-points) and 14 s (bands at 320 k-points) on 16 vCPUs (AMD EPYC).", "BoltzTraP2, band interpolation and Boltzmann transport, 2 runs (7 atoms, 4 bands): 4 s (73 irreducible k-points) and 4 s (192 irreducible k-points) on 4 vCPUs (AMD EPYC).", "Together these used 8.1 vCPU-minutes."]}}